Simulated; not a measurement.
{"property": "cleavage", "host": "PbSe", "host_structure": "rock-salt", "plane": "(1 1 1)", "series": ["The cleavage of rock-salt PbSe", "The cleavage of rock-salt crystals on (1 1 1)"], "definition": "The work of separation is the energy to part the crystal at a cut, per unit area, and so is the sum of the two new faces' energies. The rigid one moves the two sides apart with no atom relaxed, and the traction is its slope with the opening. The cut is the one with the lowest relaxed work that was found in the plane's own cell, and the lowest work also counts any wider cell that was searched. Griffith's toughness is the stress intensity at which a sharp mode-I crack on this plane releases the lowest work, by anisotropic elasticity in plane strain. It is given as a range over the directions of the crack's front. It leaves out lattice trapping and plastic flow, so a ductile metal's real toughness is far higher. The z axis is the plane's normal, so a slab's upper face is (1 1 1).", "method": "r²SCAN in VASP 6.6.1 (a patched build), on 10 atoms that are 17.8 Å thick, in a cell of 4.37 × 4.37 Å at 60°, with about 12.5 Å of vacuum once they're apart. The learned potential PET-MAD ranked 1 cut of the plane's own cell, and searched the lowest for other forms, in 58 relaxations from shakes and bursts of heat. It searched 1 doubled cell and the 2×2 one likewise, for reconstructions and stepped cuts, in 2742 more. r²SCAN then relaxed the starts that are listed, and every value and structure here is DFT's. No atom was added or removed, and a reconstruction of a longer period would be missed. Proposed forms in which a layer peels off were left out, since in a metastable crystal they begin another phase. So were clean faces on which the search's heat or hard shakes had put an atom on another element's site, or sunk one metal below another, which takes diffusion. The slab's middle, with 2 of its atoms, was held as in the crystal. The rest was relaxed on 27 k-points, and the energy is on 75 k-points, with Gaussian smearing of 0.1 eV and, where its faces differ, a dipole correction. A relaxation had that only if the slab has a gap and its two vacuum levels differ by over 1 eV. The closed cell has the same points in the plane, and its cut was opened by lengthening its third vector, with fewer points along that as it opens. All values are from plane waves to 600 eV and the PAW datasets Pb_d_GW and Se_GW (but Pb_d in HSE06). Stresses were corrected for the basis's Pulay stress. Moments, parallel on each face, were tried on the atoms that lose bonds, in the rigid cut and in any low slab with a gap under 0.6 eV. A magnetic state is given if it's over 4 meV lower, so where moments are just setting in, a traction can be too high by a few per cent of the peak. PBEsol and r²SCAN+rVV10 repeated the key energies, and the traction at r²SCAN's peak, as single points on its structures, strained to their own lattices, but for r²SCAN+rVV10, which is on r²SCAN's. HSE06 repeated the relaxed work on the unstrained structures and 12 k-points, with r²SCAN's change to the finer mesh added. The other functionals had the starting moments of r²SCAN's magnetic states, and tried no others. Bader's charges are from critic2. Neighbours are listed out to 3.77 Å, or to 1.22 times the nearest one's distance if that is more, and gaps are those on the k-mesh. There is no spin–orbit coupling, zero-point motion or temperature.", "known_errors": "On the cases calculated so far, the main method missed its check against published measurements, most of them taken from abstracts or at second hand: Griffith's toughness was off by 31% (0.18 MPa√m) at the median of 37 measured planes of brittle crystals, and too low in 25, and the order was right in 92% of the pairs whose measurements differ by over 30%. The plane of lowest toughness was one that is seen to cleave most readily in 36 of 47 crystals. In a sample of planes, a finer k-mesh or a thicker slab moved the work by under 1%, but by 3% where a face reconstructs deeply. Single points in a second code, our DFT code, on the same structures gave most works within 2%, and all within about 4%. With dispersion a slab still attracts its images: twice the vacuum raised such functionals' works by up to 0.013 J/m², which is 3% of a layered crystal's. A harder search of the wider cells was then added wherever a wider form competes, except in metallic elements, but such a plane may have a still lower one. The traction is that of the cut of the lowest rigid work, and on the learned potential another cut's peak is over 10% lower in 4% of planes.", "doubts": ["Some of these results are doubtful; see the notes after them."], "rigid_work_of_separation_J_per_m2": {"r2SCAN": 2.65, "PBEsol": 2.46, "r2SCAN+rVV10": 2.91}, "relaxed_work_of_separation_J_per_m2": {"r2SCAN": 1.805, "PBEsol": 1.841, "r2SCAN+rVV10": 2.15, "HSE06": 1.832}, "relaxed_work_of_separation_in_a_wider_cell_J_per_m2": {"r2SCAN": 0.756, "PBEsol": 0.869, "r2SCAN+rVV10": 1.053, "HSE06": 0.649}, "agreement_on_the_lowest_work": "The methods span 0.404 J/m², or 49% of their mean size.", "peak_traction_GPa": {"r2SCAN": 13.4, "PBEsol": 13.0, "r2SCAN+rVV10": 14.1}, "agreement_on_the_traction": "The methods span 1.1 GPa, or 8% of their mean size.", "opening_at_the_peak_r2SCAN_ang": 0.96, "Griffith_toughness_r2SCAN_MPa_sqrt_m": [0.235, 0.237], "stiffness_along_the_normal_r2SCAN_GPa": 76, "cut": {"bonds_broken_in_the_cell": "3 Pb–Se of 3.09 Å", "outermost_atoms": "1 Se on the upper face and 1 Pb on the lower", "gap_between_its_atomic_planes_ang": 1.78, "bonds_broken_per_nm2": 18.1, "rigid_work_per_broken_bond_r2SCAN_eV": 0.91}, "perfect_crystal_r2SCAN": {"space_group": "Fm-3m (225)", "conventional_cell_to_which_the_indices_refer": {"a_ang": 6.179}, "gap_eV": 0.67, "atoms": [{"element": "Pb", "neighbours_ang": "6 Se at 3.090", "bader_charge_e": 0.95}, {"element": "Se", "neighbours_ang": "6 Pb at 3.090", "bader_charge_e": -0.95}]}, "starts_on_the_coarser_mesh_r2SCAN": [{"start": "the rigid cut", "work_J_per_m2": 1.81, "ended": "as the one given"}, {"start": "a shake of the best", "work_J_per_m2": 1.81}, {"start": "the potential's lowest", "cells": 4, "cut": "another, which is stepped", "work_J_per_m2": 0.77}, {"start": "the potential's lowest", "cells": 2, "cut": "another, which is stepped", "work_J_per_m2": 0.76, "ended": "as the one given"}, {"start": "the potential's lowest", "cells": 4, "work_J_per_m2": 1.63}, {"start": "a shake of the best", "cells": 2, "cut": "another, which is stepped", "work_J_per_m2": 0.76}], "relaxed_slab_r2SCAN": {"slab_gap_eV": 0.0, "work_function_eV": {"upper_face": 6.21, "lower_face": 3.0}, "outermost_atoms_of_the_upper_face": [{"element": "Se", "depth_ang": 0.0, "moved_outwards_ang": 0.25, "moved_sideways_ang": 0.0, "neighbours_ang": "3 Pb at 2.872", "bader_charge_e": -0.65}, {"element": "Pb", "depth_ang": 1.37, "moved_outwards_ang": 0.66, "moved_sideways_ang": 0.0, "neighbours_ang": "3 Se at 2.872, 3 Se at 3.447", "bader_charge_e": 0.9}], "outermost_atoms_of_the_lower_face": [{"element": "Pb", "depth_ang": 0.0, "moved_outwards_ang": 0.35, "moved_sideways_ang": 0.0, "neighbours_ang": "3 Se at 2.897", "bader_charge_e": 0.61}, {"element": "Se", "depth_ang": 1.43, "moved_outwards_ang": 0.71, "moved_sideways_ang": 0.0, "neighbours_ang": "3 Pb at 2.897, 3 Pb at 3.440", "bader_charge_e": -0.86}], "structure": {"cell_ang": [[4.369, 0.0, 0.0], [2.185, 3.784, 0.0], [0.0, 0.0, 28.6]], "atoms_ang": ["Pb 2.185 1.261 5.888", "Se 0.000 0.000 7.313", "Pb 4.369 2.523 9.653", "Se 2.185 1.261 11.121", "Pb 6.554 3.784 13.385", "Se 4.369 2.523 15.169", "Pb 8.739 5.045 17.349", "Se 6.554 3.784 18.819", "Pb 10.923 6.306 21.169", "Se 8.739 5.045 22.541"]}}, "slab_in_the_wider_cell_r2SCAN": {"cell": "4.37 × 7.57 Å", "sort": "a stepped cut, which shares the atoms otherwise between the sides", "slab_gap_eV": 0.85, "ionisation_energy_of_the_highest_filled_level_which_may_be_a_surface_state_eV": 4.13, "outermost_atoms_of_either_face": [{"element": "Pb", "depth_ang": 0.0, "neighbours_ang": "1 Se at 2.745, 2 Se at 2.874", "bader_charge_e": 0.79}, {"element": "Se", "depth_ang": 1.32, "neighbours_ang": "2 Pb at 2.874, 1 Pb at 3.081, 2 Pb at 3.220", "bader_charge_e": -0.88}, {"element": "Se", "depth_ang": 1.45, "neighbours_ang": "1 Pb at 2.745, 2 Pb at 2.968, 1 Pb at 3.191", "bader_charge_e": -0.87}], "structure": {"cell_ang": [[4.369, 0.0, 0.0], [0.0, 7.568, 0.0], [0.0, 0.0, 30.3]], "atoms_ang": ["Pb -2.184 1.402 6.621", "Pb -2.184 6.339 9.912", "Se 0.000 0.085 7.944", "Se 2.185 3.733 8.071", "Pb -4.369 2.596 9.728", "Pb -4.369 7.569 13.386", "Se -2.184 1.210 11.633", "Se 0.000 5.093 11.571", "Pb -6.554 3.785 13.386", "Pb -6.554 8.830 16.953", "Se -4.369 2.523 15.170", "Se -2.184 6.307 15.170", "Pb -8.738 5.046 16.953", "Pb -8.738 10.018 20.611", "Se -6.554 3.837 18.706", "Se -4.369 7.522 18.768", "Pb -10.923 6.276 20.427", "Pb -10.923 11.212 23.718", "Se -8.738 4.962 22.395", "Se -6.554 8.882 22.268"]}}, "notes_on_the_results": {"doubts": ["From either of two starts, a single point for PBEsol's value kept under half the moments of the state that it repeats, so it may be another magnetic state's.", "The narrow slab's relaxation reaches its held middle, whose bonds changed by up to 9.7% and whose forces reach 1.3 eV/Å. So a thicker slab may give a lower work.", "The narrow slab relaxed without the dipole correction, though its faces' levels differ by 3.2 eV. With it its ions would move a little, and those levels with them.", "The cut's two faces differ, and charge or a field can pass between them through so thin a slab. The work may then depend on its thickness. The rigid cut has no gap, as is usual for a polar cut, whose work may be much lower with a stepped cut in a larger cell than was searched."]}, "run_times": ["r²SCAN relaxation of the crystal, in VASP (2 atoms): 227 s on 16 vCPUs (AMD EPYC).", "a search of cuts and their faces on the learned potential PET-MAD (10 atoms): 100 s on 16 vCPUs (AMD EPYC).", "r²SCAN relaxation of a slab, in VASP, 3 runs (10 to 20 atoms): 483 to 1,350 s each on 16 vCPUs (AMD EPYC, Intel Xeon).", "r²SCAN trial of moments, in VASP (10 atoms): 386 s on 16 vCPUs (Intel Xeon).", "r²SCAN relaxation of a slab, from a shake, in VASP, 2 runs (10 to 20 atoms): 427 to 1,782 s each on 16 vCPUs (AMD EPYC, Intel Xeon).", "r²SCAN single point of the closed cell, in VASP, 2 runs (10 atoms): 55 to 179 s each on 16 vCPUs (Intel Xeon).", "r²SCAN single point of a slab, in VASP, 7 runs (10 to 20 atoms): 133 to 1,639 s each on 16 vCPUs (AMD EPYC, Intel Xeon).", "r²SCAN single point of a partly opened cut, in VASP, 11 runs (10 atoms): 113 to 657 s each on 16 vCPUs (AMD EPYC, Intel Xeon).", "PBEsol relaxation of the crystal, in VASP (2 atoms): 53 s on 16 vCPUs (Intel Xeon).", "PBEsol single point of the closed cell, in VASP (10 atoms): 60 s on 16 vCPUs (AMD EPYC).", "PBEsol single point of a slab, in VASP, 5 runs (10 to 20 atoms): 101 to 581 s each on 16 vCPUs (AMD EPYC, Intel Xeon).", "PBEsol single point of a partly opened cut, in VASP (10 atoms): 57 s on 16 vCPUs (AMD EPYC).", "r²SCAN+rVV10 single point of the closed cell, in VASP (10 atoms): 140 s on 16 vCPUs (Intel Xeon).", "r²SCAN+rVV10 single point of a slab, in VASP, 5 runs (10 to 20 atoms): 320 to 1,376 s each on 16 vCPUs (AMD EPYC, Intel Xeon).", "r²SCAN+rVV10 single point of a partly opened cut, in VASP (10 atoms): 240 s on 16 vCPUs (AMD EPYC).", "HSE06 single point of the closed cell, in VASP (10 atoms): 236 s on 32 vCPUs (AMD EPYC).", "HSE06 single point of a slab, in VASP, 3 runs (10 to 20 atoms): 745 to 2,200 s each on 32 vCPUs (AMD EPYC).", "a search of faces in a wider cell on the learned potential PET-MAD, 4 runs (20 to 40 atoms): 599 to 2,855 s each on 16 vCPUs (AMD EPYC).", "r²SCAN relaxation of a slab, in VASP, 4 runs (40 atoms): 2,569 to 6,674 s each on 32 vCPUs (AMD EPYC, Intel Xeon).", "r²SCAN trial of moments, in VASP, 2 runs (40 atoms): 3,161 to 5,315 s each on 32 vCPUs (AMD EPYC).", "r²SCAN phonons and stiffness of the unstrained crystal, in VASP (32 atoms): 5,444 s on 32 vCPUs (AMD EPYC)."]}